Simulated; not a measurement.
{"material": "Pm-3m SrHg(110) on Pm-3m Ca₃PN(110)", "family": "metals on semiconductors and insulators", "design": {"substrate": "Ca3PN", "film": "SrHg", "fit": 1}, "method": "One abrupt interface between two stoichiometric slabs in vacuum, at 0 K, with the film strained to the substrate. Indices are on the axes of each space group's standard setting. Each crystal was relaxed beforehand in r²SCAN+rVV10 in VASP. The learned potential PET-MAD ranked its faces and endings, and with D3 chose the arrangement, and but for magnetic metals and some other magnets set the film's thinning and inner displacements and each slab's far face, which DFT holds as they are. r²SCAN+rVV10 in our DFT code (PAW, 480 eV, dipole correction) relaxed up to 6 Å on each side of the interface, and the same atoms of each slab alone, for up to three pairs of endings. The values are those of the pair with the highest work of separation less the cost of its two cuts, which is the potential's less what the bare slabs gain in DFT. Band edges are those of the unstrained bulk crystals in HSE06, plus any spin–orbit shift from r²SCAN in VASP, lined up by the atoms' potentials in each slab's middle, and followed to the interface along any field there.", "check_against_measurements": {"summary": "The barriers were compared with published measurements on 249 pairs, whatever face was measured and with a pair's two barriers related by its measured gap, and were 0.45 eV off for electrons and 0.53 for holes (root mean square), with the largest misses on wide gaps. Their differences between two substrates under one metal beat predicting none, though for electrons only narrowly without the gaps of over 5 eV, but those between two metals on one substrate didn't: they were 0.44 eV off against 0.38, though 70% of those measured at 0.2 eV or more had the right sign. The works were compared with those of 62 pairs, mostly from liquid drops on ceramics or glass and then raised by 28% (the median by which the solid metals' calculated surface energies exceed their liquids' measured surface tensions), and were 0.76 J/m² too high on average, most of all on nitrides, SiC and diamond, and their differences were worse than predicting none (1.04 against 0.54 J/m²). The dipole is unchecked. Where two metals' barriers were calculated to differ by 0.65 eV or more, the measured difference was typically a third of that, so a ranking of metals is the calculation's, and may not hold in real contacts. The 25 electron barriers that were calculated at 0.6 eV or less, with 1.5 eV or more for holes, were 0.5 eV too low on average. About a fifth of the library was added after this comparison: most of its magnets, ordered alloys and semimetals, every crystal of over 24 atoms, and those with Pr, Nd or a noble gas. Eleven electron barriers with those metals, seven of them Cr's, were then 0.77 eV off, or 0.43 without Cr on BN, which was 2.2 eV too low. Three more were stopped unfinished.", "properties": {"electron barrier": {"bar": "missed, with an error in a change of substrate of 0.63 eV, against a bar of 0.40 and 1.31 for predicting no change", "least_change_taken_as_resolved": "0.65 eV"}, "hole barrier": {"bar": "missed, with an error in a change of substrate of 0.80 eV, against a bar of 0.40 and 1.71 for predicting no change", "least_change_taken_as_resolved": "0.8 eV"}}, "failed": {"a barrier's change between two metals on one substrate": "an error of 0.44 eV, against a bar of 0.40 and 0.38 for predicting no change", "work of separation": "an error in a change of 1.04 J/m², against a bar of 0.45 and 0.54 for predicting no change"}}, "known_limit": "Against measurements of liquid metals on crystals with a gap, this method's works of separation did worse than predicting no change. They are those of ideal, clean faces, and can be many times the measured ones, above all on diamond, SiC and nitrides.", "warnings": ["Nothing tests how far the two crystals would react in time, or whether this interface could be grown. Other faces, endings or oxygen contents can give very different values."], "caution": "Some of these results are doubtful; see the notes after them.", "substrate": {"formula": "Ca3PN", "space_group": "Pm-3m", "lattice_lengths_A": [4.697, 4.697, 4.697], "face": "(110)", "cells_in_the_ending": 1, "outer_planes_before_relaxing": "Ca, CaPN at 1.7 Å (the cut goes through a plane of Ca₂, and leaves it partly filled, with Ca)", "on_the_relaxed_bare_face": "each element's outermost atom lies at a depth of 0.0 Å for Ca, 1.0 Å for N and 1.3 Å for P", "hse06_gap_eV": 1.62, "r2scan_rvv10_gap_without_spin_orbit_coupling_eV": 1.11, "spin_orbit_coupling_included": false, "bare_ionisation_energy_eV": 2.18, "bare_electron_affinity_eV": 0.56}, "film": {"formula": "SrHg", "space_group": "Pm-3m", "lattice_lengths_A": [3.949, 3.949, 3.949], "face": "(110)", "cells_in_the_ending": 1, "outer_planes_before_relaxing": "SrHg, SrHg at 2.8 Å", "on_the_relaxed_bare_face": "each element's outermost atom lies at a depth of 0.0 Å for Sr and 0.4 Å for Hg", "note": "The lattice lengths are the unstrained crystal's, and the bare levels the strained film's.", "bare_work_function_eV": 3.0}, "fit": "3 cells of SrHg(110) on 2 of Ca₃PN(110), with [1-11] along [1-10], in 62.4 Å² and 100 atoms; the film is strained by −2.9% and −2.9% in the plane and +2.0% along its normal", "values": {"electron_barrier_eV": 0.56, "hole_barrier_eV": 1.06, "work_of_separation_J_per_m2": 0.91, "shortest_distance_across_A": 2.54, "interface_dipole_eV": 1.88}, "standard_errors": {}, "definitions": {"electron_barrier_eV": "The substrate's conduction edge less the Fermi level.", "hole_barrier_eV": "The Fermi level less the substrate's valence edge.", "work_of_separation_J_per_m2": "The energy to part the interface into two relaxed slabs, with the film still strained.", "shortest_distance_across_A": "The shortest distance between an atom of the substrate and one of the film.", "interface_dipole_eV": "How far joining raises the film's levels against the substrate's, from where a common vacuum level puts them."}, "search": ["the learned potential PET-MAD, with D3's dispersion, relaxed 32 placings, and has a work of separation of 0.93 J/m² for this one", "Ca₃PN ends, before relaxing and in one cell of its face, in Ca, CaPN at 1.7 Å (the cut goes through a plane of Ca₂, and leaves it partly filled, with Ca)", "SrHg ends, before relaxing and in one cell of its face, in SrHg, SrHg at 2.8 Å"], "other_endings": [], "bonding": "shortest distance across 2.54 Å (Sr–N, the film's atom first); contacts within 1.17 times their covalent radii and 0.7 Å of both atoms' shortest: Sr–N 3.2 per nm² at 2.54–2.58 Å, Hg–Ca 6.4 per nm² at 3.03–3.42 Å, Sr–Ca 1.6 per nm² at 3.68 Å", "structure": {"cell_A": [[0.0, 6.643, 0.0], [-9.395, 0.0, 0.0], [0.0, 0.0, 50.4]], "symbols": "Ca Ca P N Ca Ca Ca P N Ca Ca Ca P N Ca Ca Ca P N Ca Ca Ca P N Ca Ca Ca P N Ca Ca Ca P N Ca Ca Ca P N Ca Ca Ca P N Ca Ca Ca P N Ca Ca Ca P N Ca Ca Ca P N Ca Ca Ca P N Ca Ca Ca P N Ca Sr Hg Sr Hg Sr Hg Sr Hg Sr Hg Sr Hg Sr Hg Sr Hg Sr Hg Sr Hg Sr Hg Sr Hg Sr Hg Sr Hg Sr Hg", "substrate_atoms": 70, "positions_from_the_learned_potential_A": [[-2.35, 5.43, 7.23], [-4.7, 3.08, 8.27], [-4.7, 6.52, 8.58], [-2.35, 3.47, 8.29], [-2.35, 1.42, 9.76], [-2.35, 4.7, 10.26], [-4.7, 0.04, 11.66], [-4.7, 3.27, 11.72], [-2.35, 6.62, 11.65], [-2.35, 4.98, 13.3], [-2.35, 1.66, 13.3], [-4.7, 3.32, 14.96], [-4.7, 0.0, 14.96], [-2.35, 3.32, 14.96], [-2.35, 1.66, 16.62], [-2.35, 4.98, 16.62], [-4.7, 0.0, 18.29], [-4.7, 3.32, 18.29], [-2.35, 0.0, 18.29], [-2.35, 4.98, 19.95], [-2.35, 1.66, 19.95], [-4.7, 3.32, 21.61], [-4.7, 0.0, 21.61], [-2.35, 3.32, 21.61], [-2.35, 1.66, 23.27], [-2.35, 4.98, 23.27], [-4.69, 0.2, 24.79], [-4.72, 3.25, 24.83], [-2.38, 6.61, 24.98], [-2.71, 4.75, 26.36], [-2.31, 1.46, 26.81], [-4.68, 3.03, 28.57], [-4.74, 6.56, 28.1], [-2.31, 3.43, 28.37], [-2.22, 5.53, 29.4], [-7.05, 5.43, 7.23], [-0.0, 3.08, 8.27], [-0.01, 6.52, 8.58], [-7.05, 3.47, 8.29], [-7.05, 1.42, 9.76], [-7.05, 4.7, 10.26], [-0.0, 0.04, 11.66], [-0.01, 3.27, 11.72], [-7.05, 6.62, 11.65], [-7.05, 4.98, 13.3], [-7.05, 1.66, 13.3], [0.0, 3.32, 14.96], [0.0, 0.0, 14.96], [-7.05, 3.32, 14.96], [-7.05, 1.66, 16.62], [-7.05, 4.98, 16.62], [0.0, 0.0, 18.29], [0.0, 3.32, 18.29], [-7.05, 0.0, 18.29], [-7.05, 4.98, 19.95], [-7.05, 1.66, 19.95], [0.0, 3.32, 21.61], [0.0, 0.0, 21.61], [-7.05, 3.32, 21.61], [-7.05, 1.66, 23.27], [-7.05, 4.98, 23.27], [-9.39, 6.55, 25.0], [-0.04, 3.33, 24.86], [-7.01, 6.61, 24.93], [-6.72, 4.81, 26.4], [-7.02, 1.47, 26.72], [-0.01, 3.52, 27.78], [-9.29, 0.06, 28.05], [-7.08, 3.32, 28.27], [-7.09, 5.17, 29.55], [-1.84, 5.22, 43.17], [-1.84, 1.9, 42.9], [-0.27, 0.79, 40.19], [-3.4, 6.33, 40.34], [-1.84, 5.22, 37.41], [-1.84, 1.9, 37.41], [-0.06, 0.93, 34.38], [-3.32, 6.5, 34.81], [-1.93, 2.46, 30.73], [-1.82, 5.62, 32.41], [-4.97, 0.79, 43.17], [-4.97, 4.11, 42.9], [-3.4, 3.0, 40.19], [-6.53, 1.9, 40.34], [-4.97, 0.79, 37.41], [-4.97, 4.11, 37.41], [-3.32, 3.15, 34.54], [-6.29, 1.76, 34.35], [-4.7, 0.11, 31.89], [-5.2, 3.47, 31.79], [-8.1, 3.01, 43.17], [-8.1, 6.32, 42.9], [-6.54, 5.22, 40.19], [-0.27, 4.12, 40.34], [-8.1, 3.0, 37.41], [-8.1, 6.33, 37.41], [-6.56, 5.05, 34.57], [-0.28, 4.21, 34.77], [-7.62, 1.8, 30.22], [-8.68, 4.25, 31.99]], "relaxed_positions_A": [[-2.35, 5.43, 7.23], [-4.7, 3.08, 8.27], [-4.7, 6.52, 8.58], [-2.35, 3.47, 8.29], [-2.35, 1.42, 9.76], [-2.35, 4.7, 10.26], [-4.7, 0.04, 11.66], [-4.7, 3.27, 11.72], [-2.35, 6.62, 11.65], [-2.35, 4.98, 13.3], [-2.35, 1.66, 13.3], [-4.7, 3.32, 14.96], [-4.7, 0.0, 14.96], [-2.35, 3.32, 14.96], [-2.35, 1.66, 16.62], [-2.35, 4.98, 16.62], [-4.7, 0.0, 18.29], [-4.7, 3.32, 18.29], [-2.35, 0.0, 18.29], [-2.35, 4.98, 19.95], [-2.35, 1.66, 19.95], [-4.7, 3.32, 21.61], [-4.7, 0.0, 21.61], [-2.35, 3.32, 21.61], [-2.35, 1.66, 23.27], [-2.35, 4.98, 23.27], [-4.69, 0.19, 24.8], [-4.71, 3.25, 24.83], [-2.38, 6.6, 24.99], [-2.69, 4.73, 26.38], [-2.32, 1.43, 26.84], [-4.68, 3.06, 28.6], [-4.72, 6.57, 28.18], [-2.31, 3.42, 28.38], [-2.16, 5.5, 29.42], [-7.05, 5.43, 7.23], [-0.0, 3.08, 8.27], [-0.01, 6.52, 8.58], [-7.05, 3.47, 8.29], [-7.05, 1.42, 9.76], [-7.05, 4.7, 10.26], [-0.0, 0.04, 11.66], [-0.01, 3.27, 11.72], [-7.05, 6.62, 11.65], [-7.05, 4.98, 13.3], [-7.05, 1.66, 13.3], [0.0, 3.32, 14.96], [0.0, 0.0, 14.96], [-7.05, 3.32, 14.96], [-7.05, 1.66, 16.62], [-7.05, 4.98, 16.62], [0.0, 0.0, 18.29], [0.0, 3.32, 18.29], [-7.05, 0.0, 18.29], [-7.05, 4.98, 19.95], [-7.05, 1.66, 19.95], [0.0, 3.32, 21.61], [0.0, 0.0, 21.61], [-7.05, 3.32, 21.61], [-7.05, 1.66, 23.27], [-7.05, 4.98, 23.27], [-9.39, 6.55, 25.02], [-0.03, 3.33, 24.87], [-7.0, 6.6, 24.94], [-6.72, 4.8, 26.43], [-7.0, 1.46, 26.75], [0.0, 3.47, 27.82], [-9.28, 0.05, 28.06], [-7.06, 3.31, 28.29], [-7.13, 5.15, 29.6], [-1.87, 5.29, 43.18], [-1.88, 1.96, 42.92], [-0.31, 0.86, 40.21], [-3.44, 6.4, 40.36], [-1.87, 5.28, 37.43], [-1.87, 1.96, 37.43], [-0.1, 0.98, 34.48], [-3.39, 6.51, 34.8], [-1.98, 2.42, 30.74], [-1.82, 5.78, 32.42], [-5.01, 0.86, 43.18], [-5.01, 4.18, 42.92], [-3.44, 3.07, 40.21], [-6.57, 1.97, 40.36], [-5.01, 0.86, 37.43], [-5.01, 4.18, 37.43], [-3.36, 3.16, 34.59], [-6.3, 1.7, 34.3], [-4.7, 0.1, 31.85], [-5.14, 3.44, 31.8], [-8.14, 3.07, 43.18], [-8.14, 6.39, 42.92], [-6.57, 5.28, 40.21], [-0.31, 4.18, 40.36], [-8.14, 3.07, 37.43], [-8.14, 6.39, 37.43], [-6.62, 5.03, 34.53], [-0.34, 4.28, 34.8], [-7.58, 1.8, 30.27], [-8.83, 4.17, 31.97]], "largest_force_eV_per_A": 0.028}, "notes_on_the_results": {"warnings": ["The slab of Ca₃PN carries a field, by which its levels are put 0.30 eV lower at the interface than in its middle. The values are less sure for that.", "Alone, the slab of Ca₃PN has states deep in its gap, as a face that isn't fully reconstructed does. Its bare levels, the dipole and the work may therefore be far from a real surface's, and so may the line-up where the crystals hardly bond.", "The joined cell has rearranged, moving an atom of Sr in SrHg by 3.0 Å, and another search could end elsewhere.", "The crystals have begun to react or mix, and the values include that. These atoms have lost at least half of their shortest bonds to their own crystal, and are bonded to the other: 1 Sr of SrHg (from Hg to N)."]}, "run_times": ["structure search with the learned potential PET-MAD and D3 (100 atoms): 111 s on 16 vCPUs (Intel Xeon).", "r²SCAN+rVV10 potentials and edges of a bulk crystal in our DFT code (5 atoms): 4 s on 16 vCPUs (AMD EPYC).", "HSE06 band edges of a bulk crystal in our DFT code (5 atoms): 7 s on 16 vCPUs (AMD EPYC).", "r²SCAN+rVV10 relaxation of a slab in our DFT code (100 atoms): 2,433 s on 16 vCPUs (Intel Xeon).", "r²SCAN+rVV10 single point of a slab in our DFT code (100 atoms): 1,049 s on 16 vCPUs (AMD EPYC).", "r²SCAN+rVV10 relaxation of a slab in our DFT code, 2 runs (30 to 70 atoms): 58 to 75 s each on 16 vCPUs (Intel Xeon).", "r²SCAN+rVV10 single point of a slab in our DFT code, 2 runs (30 to 70 atoms): 47 to 102 s each on 16 vCPUs (AMD EPYC)."]}